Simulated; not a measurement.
{"formula": "ZrP2Se7", "space_group": "Fddd", "property": "orbital make-up of the electronic states", "method": {"name": "r²SCAN+rVV10, with Löwdin's projections of the states", "program": "our DFT code", "known_error": "In our tests on 61 crystals, our DFT code and VASP agreed within 0.05 eV on a centre and 1 point on a share nine times in ten, but another choice of orbitals often changes a share by 10 to 60% of itself, and typically moves a centre by 0.1 eV, or by 0.3 for an early metal's d and 0.7 for a metal's p."}, "notes": ["Our DFT code projects the states on free atoms' orbitals, made orthogonal by Löwdin's method, and our own script averages over energy, so counts and shares are approximate.", "A shell's centre is the mean energy of the middle 80% of its filled states, over all its element's atoms, and its marks are the means around their 10% and 90% points. Its count includes its share of the bonds, so a formally empty shell has one too.", "Energies are from the valence-band top, and states are counted down to −17 eV. A shell may have gaps between its marks, so its centre is a mean and needn't be a level. Weight in a distant band can pull a mark far out, and the centre too.", "The shares of the highest filled and the lowest empty state are means over any states that are degenerate with them. Those within 0.3 eV can differ, since a flatter band nearby can outweigh that state.", "The rest of the states lies in shells that aren't named, such as most elements' outer s, or in no orbital, as between the atoms. Most metals' empty p shells aren't projected on, so their neighbours' counts and shares take in part of that weight.", "These states are calculated without spin–orbit coupling, which would split Se 4p.", "The remaining notes are on the crystal's structure and ground state.", "The gap in r²SCAN+rVV10 is typically 20 to 30% too narrow, by our tests."], "values": {"filled_shells": {"Zr 4d": {"electrons_per_atom": 2.7, "centre_eV": -2.61, "lower_mark_eV": null, "upper_mark_eV": -0.9}, "P 3p": {"electrons_per_atom": 3.0, "centre_eV": null, "lower_mark_eV": null, "upper_mark_eV": -3.3}, "Se 4p": {"electrons_per_atom": 4.3, "centre_eV": -2.62, "lower_mark_eV": -6.1, "upper_mark_eV": -0.7}}, "shares_within_0.3_eV_of_the_valence_band_top_percent": {"Se 4p": 93, "Zr 4d": 2, "P 3p": 1, "the rest": 4}, "shares_within_0.3_eV_of_the_conduction_band_bottom_percent": {"Zr 4d": 54, "Se 4p": 29, "P 3p": 3, "the rest": 14}, "shares_of_the_highest_filled_state_percent": {"Se 4p": 94, "Zr 4d": 3, "the rest": 3}, "shares_of_the_lowest_empty_state_percent": {"Zr 4d": 48, "Se 4p": 32, "P 3p": 2, "the rest": 18}}, "structure": {"origin_choice": 2, "cell": {"a": 8.99, "b": 15.552, "c": 31.516}, "sites": [["Zr", "16g", 0.125, 0.125, 0.0163], ["P", "32h", 0.1193, 0.3186, 0.0683], ["Se", "16f", 0.125, 0.4084, 0.125], ["Se", "32h", 0.0355, 0.2872, 0.4225], ["Se", "32h", 0.0794, 0.0027, 0.9486], ["Se", "32h", 0.0861, 0.3425, 0.7347]], "relaxed_in": "r²SCAN+rVV10", "starting_structure": "a guess, made by putting other elements into another crystal's structure, and relaxing or resizing it with learned potentials"}, "ground_state": {"method": "r²SCAN+rVV10", "program": "our DFT code", "energy_above_hull_meV_per_atom": 5, "magnetic_order": "none"}, "notes_on_the_results": {"notes": ["Part of P 3p lies far down, among the s bands, which pull its lower mark down to −13.4 eV, and can pull its centre too, which comes out at −6.77 eV, so neither is given as a value.", "Part of Zr 4d lies far down, among the s bands, which pull its lower mark down to −8.9 eV, so that isn't given as a value."]}, "run_times": {"this_property": ["Our DFT code, r²SCAN+rVV10 single point with density of states (40 atoms, 4×4×4 k-mesh, 8×8×8 k-mesh for the density of states): 14 min on 16 vCPUs (Intel Xeon)."]}}